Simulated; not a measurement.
{"property": "how strain changes a point defect's energies", "host": "rhombohedral LaAlO3", "formula": "LaAlO3", "defect": "Mg on a site of Al paired with a vacancy of O", "symbol": "Mg_Al–v_O", "method": "Plane-wave PAW DFT, in a supercell of 160 sites with one k-point away from Γ, Gaussian smearing of 0.01 eV and no symmetry, at 0 K and without vibrations, dispersion or spin–orbit coupling. Each charge starts from its own lowest site, structure and spin, which a search of many sites, rebonded shapes and random moves had found in r²SCAN and HSE06, without strain and with an older build. HSE06 relaxed the atoms to 0.005 eV/Å without strain, and to 0.01 at each strain of the series. DD-r²SCAN and r²SCAN each moved the atoms again, without strain. Each method has its own lattice and elastic constants, and its cutoff's middle is 510 eV in HSE06, 570 eV in DD-r²SCAN and 570 eV in r²SCAN. DD-r²SCAN is a dielectric-dependent global hybrid on r²SCAN, whose 22.6% of exact exchange is the inverse of r²SCAN's optical permittivity. Each relaxed cell was searched for lower electronic states, with an open shell's net spin held. A strained one starts from the unstrained structure and magnetic order, so another form may come lower under strain. Dipoles come from the stress less the perfect supercell's, averaged over the defect's own symmetry. Charged formation energies have Kumagai and Oba's correction, with r²SCAN's static permittivity and its slope in the strain. Their dipoles take the band edge's own slope, in place of the program's estimated offset.", "known_error": "Against measurements, and as a share of their mean size, HSE06 missed the volumes of 12 dopants in Si, Ge, GaAs and diamond by 20% on average, the pressure shifts of 16 levels in Si, Ge, GaAs and InP by 19%, and the traceless dipoles of 6 defects in Si and diamond by 26%, with every clear sign right. Most of those levels' shifts are largely the band's own. No other host was checked, and so no oxide or nitride.", "definitions": "Strain and stress are positive in tension. The conventional cell's a lies along x and its b in the plane of x and y, and tensors are listed as xx, yy, zz, yz, xz and xy. The elastic dipole is minus the formation energy's slope in the strain, with the atoms' chemical potentials fixed. The relaxation volume is that energy's slope in the pressure, where 1 Å³ is 6.24 meV/GPa. It's the crystal's change of volume at a fixed number of sites. An atom's listed neighbours are only its nearest, and may leave out bonds that are over about a tenth longer. So these volumes and the series leave out the new site that a vacancy's atom may take elsewhere, which its formation volume and enthalpy would include. A charged defect's values depend on where its electrons go, and have the Fermi level tied to the valence band's top unless they name the conduction band. Where a strain splits either edge, dipoles and slopes take its mean, while the series takes the highest valence state and the lowest conduction one. Under biaxial strain the crystal is a film on the named plane with a free face, and under uniaxial stress a bar along the named direction with free sides, both by linear elasticity. Slopes are for the printed orientation under each equivalent plane or direction. The series takes at each sign the one that lowers the energy most, as if the defect could turn. Each charge is oriented and turned by itself, so the difference of two charges' printed slopes needn't be a level's. The values hold only for the printed form and its copies under the host's symmetry. Any form on an unlike site or along an unlike bond wasn't strained, though it can lie close in energy and have slopes of the other sign.", "notes": ["This host's stress is far from linear in a strain of 1%, so its elastic constants, and the volumes and slopes that rest on them, are rough.", "By the search it can also take the charge +2, at which it wasn't strained.", "All the methods share a supercell and k-point that needn't have the host's symmetry. Where an unpaired electron has nearly equal orbitals to choose from, that can pick one or turn the dipole.", "The series has no value for the charge +1 at a biaxial strain of -2% and a biaxial strain of -1%, since the whole supercell distorted, so the strained host may not be stable around it.", "At a biaxial strain of -2% in HSE06, the charge 0 may have changed its form, as its energy is 225 meV higher than the stresses account for.", "The series has no value for the charge 0 at a biaxial strain of -1%, since the whole supercell distorted, so the strained host may not be stable around it.", "At a biaxial strain of -2% in HSE06, the charge -1 may have changed its form, as its energy is 226 meV higher than the stresses account for.", "The series has no value for the charge -1 at a biaxial strain of -1%, since the whole supercell distorted, so the strained host may not be stable around it."], "host_crystal": {"space_group": "R-3c", "a_b_c_Å": {"HSE06": [5.359, 5.359, 13.07], "DD-r²SCAN": [5.341, 5.341, 13.046], "r²SCAN": [5.369, 5.369, 13.111]}, "volume_per_atom_Å3": {"HSE06": 10.83, "DD-r²SCAN": 10.74, "r²SCAN": 10.91}, "bulk_modulus_GPa": {"HSE06": 200, "DD-r²SCAN": 211, "r²SCAN": 200}, "elastic_constants_in_HSE06_GPa": {"C11": 333, "C12": 166, "C13": 95, "C14": 47, "C24": -47, "C33": 425, "C44": 115, "C56": 47, "C66": 83}, "band_gap_eV": {"HSE06": 5.46, "DD-r²SCAN": 6.22, "r²SCAN": 4.39}, "gap_under_pressure_meV_per_GPa": {"HSE06": -9.1, "DD-r²SCAN": -8.3, "r²SCAN": -5.9}, "dipole_to_add_per_unit_charge_for_the_conduction_band_in_HSE06_eV": [-3.9, -3.9, 2.6, 0.0, 0.0, 0.0]}, "states": [{"charge": 1, "net_spin_μB": 0, "structure_in_HSE06": {"point_group_within_0.1_Å": "1", "in_words": "One Mg has 5 O at 1.90 to 1.97 Å, and lies on a site of Al, which in the perfect crystal has 6 neighbours at a mean 1.90 Å. A site of O, which in the perfect crystal has 6 neighbours at a mean 2.42 Å, is empty, with 1 Mg at 2.00 Å, 1 Al at 2.06 Å, 1 La at 2.62 Å, 2 La at 2.79 Å and 1 La at 2.96 Å from its middle.", "nearest_atoms_Å": ["Mg -0.66 -0.49 0.57", "O -1.91 -1.40 1.68", "O -0.33 -1.98 -0.66", "O -0.67 1.26 1.47", "O 0.97 -0.97 1.56", "O -1.96 0.24 -0.71", "Al 2.21 1.16 -1.75", "La -0.67 2.77 -0.56", "La 2.12 1.16 1.71", "La -0.69 -0.45 -2.83", "La 2.11 -2.06 -0.56"]}, "Bader_charges_and_volumes_in_HSE06": "Mg +1.73 e and 4.5 Å³; the perfect host's Al +2.59 e and 3.1 Å³; the perfect host's La +2.19 e and 16.3 Å³; the perfect host's O -1.59 e and 11.6 Å³", "elastic_dipole_eV": {"HSE06": [5.8, 6.0, 6.5, 1.2, 1.5, 0.4], "DD-r²SCAN": [5.6, 5.8, 6.7, 1.2, 1.6, 0.0], "r²SCAN": [5.8, 5.3, 6.5, 1.0, 1.4, 0.1]}, "relaxation_volume_Å3": {"HSE06": 4.9, "DD-r²SCAN": 4.6, "r²SCAN": 4.7}, "relaxation_volume_with_the_Fermi_level_at_the_conduction_band_Å3": {"HSE06": 3.4, "DD-r²SCAN": 3.2, "r²SCAN": 3.7}, "slopes_of_the_formation_energy": {"meV_per_%_of_biaxial_strain": {"(0 0 1)": {"HSE06": -88, "DD-r²SCAN": -84, "r²SCAN": -82}}, "meV_per_%_of_strain_under_uniaxial_stress": {"[1 0 0]": {"HSE06": -10, "DD-r²SCAN": -11, "r²SCAN": -16}, "[1 1 0]": {"HSE06": -21, "DD-r²SCAN": -16, "r²SCAN": -13}, "[0 1 0]": {"HSE06": -26, "DD-r²SCAN": -33, "r²SCAN": -26}}}}, {"charge": 0, "net_spin_μB": 1, "structure_in_HSE06": {"point_group_within_0.04_Å": "1", "in_words": "One Mg has 5 O at 1.96 to 1.98 Å, and lies on a site of Al, which in the perfect crystal has 6 neighbours at a mean 1.90 Å. A site of O, which in the perfect crystal has 6 neighbours at a mean 2.42 Å, is empty, with 1 Mg at 1.93 Å, 1 Al at 1.99 Å, 1 La at 2.53 Å, 2 La at 2.72 Å and 1 La at 2.90 Å from its middle. The largest moments, in μB, are 0.16 on La, 0.15 on Al, 0.11 on Mg and 0.11 on La.", "nearest_atoms_Å": ["Mg 0.72 0.32 -0.55", "O 2.21 0.94 -1.67", "O 0.44 -1.33 -1.61", "O 1.93 -0.68 0.65", "O 0.84 1.90 0.63", "O -0.65 1.26 -1.61", "Al -2.04 -1.28 1.69", "La -1.99 1.90 0.54", "La 0.73 0.35 2.75", "La -2.00 -1.24 -1.67", "La 0.73 -2.80 0.54"]}, "Bader_charges_and_volumes_in_HSE06": "Mg +1.71 e and 4.4 Å³", "elastic_dipole_eV": {"HSE06": [5.2, 7.1, 5.4, 0.9, 2.0, -1.1], "DD-r²SCAN": [5.2, 7.1, 5.5, 1.0, 2.1, -1.3], "r²SCAN": [4.9, 6.8, 5.2, 1.0, 1.8, -0.7]}, "relaxation_volume_Å3": {"HSE06": 4.7, "DD-r²SCAN": 4.5, "r²SCAN": 4.5}, "slopes_of_the_formation_energy": {"meV_per_%_of_biaxial_strain": {"(0 0 1)": {"HSE06": -98, "DD-r²SCAN": -99, "r²SCAN": -93}}, "meV_per_%_of_strain_under_uniaxial_stress": {"[1 0 0]": {"HSE06": -1, "DD-r²SCAN": -2, "r²SCAN": 1}, "[1 1 0]": {"HSE06": -6, "DD-r²SCAN": -6, "r²SCAN": -12}, "[0 1 0]": {"HSE06": -58, "DD-r²SCAN": -62, "r²SCAN": -51}}}}, {"charge": -1, "net_spin_μB": 0, "structure_in_HSE06": {"point_group_within_0.1_Å": "1", "in_words": "One Mg has 5 O at 1.99 to 2.02 Å, and lies on a site of Al, which in the perfect crystal has 6 neighbours at a mean 1.90 Å. A site of O, which in the perfect crystal has 6 neighbours at a mean 2.42 Å, is empty, with 1 Mg at 1.85 Å, 1 Al at 1.87 Å, 1 La at 2.48 Å, 2 La at 2.66 to 2.67 Å and 1 La at 2.84 Å from its middle.", "nearest_atoms_Å": ["Mg 0.69 0.30 -0.53", "Al -1.93 -1.21 1.60", "O 0.89 1.94 0.58", "O 2.01 -0.65 0.61", "O 0.51 -1.32 -1.66", "O -0.60 1.28 -1.68", "O 2.22 0.95 -1.69", "La -1.94 1.86 0.52", "La 0.73 0.33 2.69", "La -1.94 -1.21 -1.64", "La 0.72 -2.74 0.52"]}, "Bader_charges_and_volumes_in_HSE06": "Mg +1.70 e and 4.4 Å³", "elastic_dipole_eV": {"HSE06": [5.1, 7.5, 6.5, 1.3, 2.5, -2.1], "DD-r²SCAN": [5.0, 7.6, 6.7, 1.3, 2.4, -2.2], "r²SCAN": [4.6, 7.1, 6.3, 1.3, 2.5, -2.1]}, "relaxation_volume_Å3": {"HSE06": 5.1, "DD-r²SCAN": 4.9, "r²SCAN": 4.8}, "relaxation_volume_with_the_Fermi_level_at_the_conduction_band_Å3": {"HSE06": 6.5, "DD-r²SCAN": 6.2, "r²SCAN": 5.7}, "slopes_of_the_formation_energy": {"meV_per_%_of_biaxial_strain": {"(0 0 1)": {"HSE06": -97, "DD-r²SCAN": -96, "r²SCAN": -89}}, "meV_per_%_of_strain_under_uniaxial_stress": {"[1 0 0]": {"HSE06": 5, "DD-r²SCAN": 5, "r²SCAN": 8}, "[1 1 0]": {"HSE06": 7, "DD-r²SCAN": 6, "r²SCAN": 8}, "[0 1 0]": {"HSE06": -76, "DD-r²SCAN": -79, "r²SCAN": -77}}}}], "levels": [{"transition": "(+1/0)", "above_the_valence_band_eV": {"HSE06": 3.65, "DD-r²SCAN": 4.1, "r²SCAN": 2.85}, "growth_of_its_distance_from_the_valence_band_meV_per_GPa": {"HSE06": -1, "DD-r²SCAN": 0, "r²SCAN": -1}, "growth_of_its_distance_from_the_conduction_band_meV_per_GPa": {"HSE06": -8, "DD-r²SCAN": -8, "r²SCAN": -5}}, {"transition": "(0/-1)", "above_the_valence_band_eV": {"HSE06": 4.13, "DD-r²SCAN": 4.69, "r²SCAN": 3.38}, "growth_of_its_distance_from_the_valence_band_meV_per_GPa": {"HSE06": 2, "DD-r²SCAN": 2, "r²SCAN": 2}, "growth_of_its_distance_from_the_conduction_band_meV_per_GPa": {"HSE06": -11, "DD-r²SCAN": -11, "r²SCAN": -8}}], "agreement_of_the_methods": "Each of the defect's volumes and slopes has 3 methods. Of the 18 that aren't close to zero, they agree on every sign, and their range is a median 15% of the largest size.", "series_in_HSE06": {"hydrostatic_pressure": {"volume_change_%": [-1.5, 0.0, 1.5], "pressure_GPa": [3.1, 0.0, -2.89], "band_gap_eV": [5.426, 5.456, 5.486], "charge_+1": {"change_in_formation_energy_meV": [88, 0, -94], "the_same_at_the_conduction_band_meV": [58, 0, -65], "mean_distance_from_Mg_to_its_5_nearest_O_Å": [1.941, 1.953, 1.967], "mean_distance_from_an_empty_site_of_O_to_its_neighbours_Å": [2.519, 2.536, 2.554]}, "charge_0": {"change_in_formation_energy_meV": [85, 0, -92], "mean_distance_from_Mg_to_its_5_nearest_O_Å": [1.96, 1.973, 1.986], "mean_distance_from_an_empty_site_of_O_to_its_neighbours_Å": [2.449, 2.465, 2.483]}, "charge_-1": {"change_in_formation_energy_meV": [90, 0, -99], "mean_distance_from_Mg_to_its_5_nearest_O_Å": [1.981, 1.994, 2.008], "mean_distance_from_an_empty_site_of_O_to_its_neighbours_Å": [2.378, 2.394, 2.41]}, "(+1/0)_above_the_valence_band_eV": [3.645, 3.647, 3.649], "(0/-1)_above_the_valence_band_eV": [4.138, 4.133, 4.127]}, "biaxial_strain_on_(0 0 1)": {"strain_%": [-2.0, -1.0, 0.0, 1.0, 2.0], "stress_GPa": [-9.81, -4.72, 0.0, 4.4, 8.5], "volume_change_per_unit_strain": 1.55, "band_gap_eV": [5.244, 5.36, 5.456, 5.516, 5.526], "rise_of_the_valence_top_beyond_its_mean_slope_meV": [13, 3, 0, 23, 87], "charge_+1": {"change_in_formation_energy_meV": [null, null, 0, -82, -155], "the_same_at_the_conduction_band_meV": [null, null, 0, -22, -85], "mean_distance_from_Mg_to_its_5_nearest_O_Å": [null, null, 1.953, 1.968, 1.983], "mean_distance_from_an_empty_site_of_O_to_its_neighbours_Å": [null, null, 2.536, 2.556, 2.575]}, "charge_0": {"change_in_formation_energy_meV": [146, null, 0, -110, -241], "mean_distance_from_Mg_to_its_5_nearest_O_Å": [1.949, null, 1.973, 1.988, 2.004], "mean_distance_from_an_empty_site_of_O_to_its_neighbours_Å": [2.431, null, 2.465, 2.485, 2.504]}, "charge_-1": {"change_in_formation_energy_meV": [138, null, 0, -132, -326], "mean_distance_from_Mg_to_its_5_nearest_O_Å": [1.97, null, 1.994, 2.01, 2.027], "mean_distance_from_an_empty_site_of_O_to_its_neighbours_Å": [2.361, null, 2.394, 2.412, 2.431]}, "(+1/0)_above_the_valence_band_eV": [null, null, 3.647, 3.619, 3.561], "(0/-1)_above_the_valence_band_eV": [4.124, null, 4.133, 4.111, 4.048]}, "uniaxial_stress_along_[1 0 0]_unless_another_is_named": {"strain_%": [-1.0, 0.0, 1.0], "stress_GPa": [-2.82, 0.0, 3.0], "volume_change_per_unit_strain": 0.34, "band_gap_eV": [4.99, 5.456, 5.163], "rise_of_the_valence_top_beyond_its_mean_slope_meV": [78, 0, 32], "charge_+1": {"direction": ["[1 0 0]", null, "[0 1 0]"], "change_in_formation_energy_meV": [86, 0, 4], "the_same_at_the_conduction_band_meV": [-380, 0, -289], "mean_distance_from_Mg_to_its_5_nearest_O_Å": [1.951, 1.953, 1.957], "mean_distance_from_an_empty_site_of_O_to_its_neighbours_Å": [2.534, 2.536, 2.542]}, "charge_0": {"direction": ["[1 0 0]", null, "[0 1 0]"], "change_in_formation_energy_meV": [-1, 0, -52], "mean_distance_from_Mg_to_its_5_nearest_O_Å": [1.971, 1.973, 1.978], "mean_distance_from_an_empty_site_of_O_to_its_neighbours_Å": [2.464, 2.465, 2.473]}, "charge_-1": {"direction": ["[1 1 0]", null, "[0 1 0]"], "change_in_formation_energy_meV": [-87, 0, -100], "mean_distance_from_Mg_to_its_5_nearest_O_Å": [1.991, 1.994, 2.001], "mean_distance_from_an_empty_site_of_O_to_its_neighbours_Å": [2.393, 2.394, 2.402]}, "(+1/0)_above_the_valence_band_eV": [3.559, 3.647, 3.591], "(0/-1)_above_the_valence_band_eV": [4.048, 4.133, 4.085]}}, "run_times": ["HSE06 relaxation and search for lower states of the perfect supercell, in the DFT code (160 atoms): 37 s on one H200.", "HSE06 relaxation and search for lower states, in the DFT code, 3 runs (159 atoms): 29 to 46 s each on one H100.", "HSE06 relaxations and searches for lower states under strain of the perfect supercell, in the DFT code, 5 runs (160 atoms): 50 to 96 s each on one H200.", "HSE06 relaxations and searches for lower states under strain, in the DFT code, 3 runs (159 atoms): 202 to 212 s each on one H100.", "DD-r²SCAN relaxation and search for lower states of the perfect supercell, in the DFT code (160 atoms): 49 s on one H200.", "DD-r²SCAN relaxation and search for lower states, in the DFT code, 3 runs (159 atoms): 36 to 48 s each on one H100.", "r²SCAN relaxation and search for lower states of the perfect supercell, in the DFT code (160 atoms): 339 s on 8 vCPUs (AMD EPYC).", "r²SCAN relaxation and search for lower states, in the DFT code, 3 runs (159 atoms): 234 to 988 s each on 8 vCPUs (AMD EPYC 9755)."]}